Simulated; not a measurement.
{"formula": "FrSnSe3", "space_group": "P-1", "property": "electric field gradients and quadrupole couplings", "method": {"name": "r²SCAN+rVV10", "program": "dft", "known_error": "In our tests on 74 crystals, 83 quadrupole couplings of various elements lay typically 10% from the measured ones, and within 25% four times in five, though small ones can be far off."}, "notes": ["The gradients are for atoms at rest. Vzz is the tensor's principal value of largest size. A site's number counts its element's sites in the structure's order.", "Spin–orbit coupling is left out, which can move the gradients at and beside Sn. In our tests it moved some heavy elements' by next to nothing, and Bi's in Bi₂Se₃ by over half.", "We haven't compared a gradient at Fr with measurement, so the known error doesn't cover it.", "The remaining notes are on the crystal's structure and ground state.", "Nearly all the compounds of Fr from which the hull is built are copies of like elements' compounds, so a missing competing phase is likelier than usual.", "The gap in r²SCAN+rVV10 is typically 20 to 30% too narrow, by our tests."], "caution": "Some of these results are doubtful; see the notes after them.", "values": {"sites": {"Fr": {"Vzz_1e21_V_per_m2": 11.3, "asymmetry": 0.48, "Vzz_axis": "at 64° to its shortest bond (to Se)"}, "Sn": {"Vzz_1e21_V_per_m2": -6.14, "asymmetry": 0.48}, "Se1": {"Vzz_1e21_V_per_m2": -48.0, "asymmetry": 0.99}, "Se2": {"Vzz_1e21_V_per_m2": 26.2, "asymmetry": 0.96}, "Se3": {"Vzz_1e21_V_per_m2": 26.5, "asymmetry": 0.95}}}, "structure": {"cell": {"a": 7.167, "b": 8.089, "c": 7.2, "alpha": 92.15, "beta": 109.47, "gamma": 115.9}, "sites": [["Fr", "2i", 0.229, 0.3745, 0.1818], ["Sn", "2i", 0.2235, 0.9274, 0.513], ["Se", "2i", 0.184, 0.6122, 0.619], ["Se", "2i", 0.2229, 0.2038, 0.697], ["Se", "2i", 0.3413, 0.9543, 0.2143]], "relaxed_in": "r²SCAN+rVV10", "starting_structure": "a guess, made by putting other elements into another crystal's structure, with its cell estimated from like compounds, by learned potentials and a fit to DFT's volumes"}, "ground_state": {"method": "r²SCAN+rVV10", "program": "dft", "energy_above_hull_meV_per_atom": 0, "magnetic_order": "none"}, "notes_on_the_results": {"notes": ["Where the asymmetry is near 1, Vzz's sign and axis say little."]}, "run_times": {"this_property": ["r²SCAN+rVV10 single point with electric field gradients (10 atoms, 144 k-points): 38 s on 16 vCPUs (Intel Xeon)."]}}